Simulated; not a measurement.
{"material": "P4/nmm SnO(001) on Cmc2₁ Sr₂Nb₂O₇(010)", "family": "junctions of semiconductors and insulators", "design": {"substrate": "Sr2Nb2O7", "film": "SnO", "fit": 1}, "method": "One abrupt interface between two stoichiometric slabs in vacuum, at 0 K, with the film strained to the substrate. Indices are on the axes of each space group's standard setting. Each crystal was relaxed beforehand in r²SCAN+rVV10 in VASP. The learned potential PET-MAD ranked its faces and endings, and with D3 chose the arrangement, and but for magnetic metals and some other magnets set the film's thinning and inner displacements and each slab's far face, which DFT holds as they are. r²SCAN+rVV10 in our DFT code (PAW, 480 eV, dipole correction) relaxed up to 6 Å on each side of the interface, and the same atoms of each slab alone, for up to three pairs of endings. The values are those of the pair with the highest work of separation less the cost of its two cuts, which is the potential's less what the bare slabs gain in DFT. Band edges are those of the unstrained bulk crystals in HSE06, plus any spin–orbit shift from r²SCAN in VASP, lined up by the atoms' potentials in each slab's middle, and followed to the interface along any field there.", "check_against_measurements": {"summary": "The valence offsets were compared with published measurements on 103 pairs, whatever face was measured, and the conduction offsets on 40, many of them derived from measured gaps. They were 0.91 and 0.93 eV off (root mean square). Half of the valence offsets were within 0.38 eV, but 19 missed by over 1 eV, and the worst by 3.9 eV. Sorted afterwards, those with a face that is said to be made neutral by a partly filled plane, or with a warning of a field, did no better than predicting no change, and those with a gap of over 6 eV were about 1.2 eV off. The work and the dipole are unchecked. About a fifth of the library was added after this comparison: most of its magnets, ordered alloys and semimetals, every crystal of over 24 atoms, and those with Pr, Nd or a noble gas.", "properties": {"valence offset": {"bar": "missed, with a mean error in a change of 0.92 eV, against a bar of 0.35 and 1.76 for predicting no change", "least_change_taken_as_resolved": "0.95 eV"}, "conduction offset": {"bar": "missed, with a mean error in a change of 0.70 eV, against a bar of 0.35 and 1.42 for predicting no change", "least_change_taken_as_resolved": "0.95 eV"}}}, "known_limit": "Our DFT code often warns that a k-mesh, which is shifted off Γ, lacks the crystal's symmetry. For 107 bulk crystals with that warning, the HSE06 gaps were within 0.1 eV of VASP's. Its effect on the slabs is untested.", "warnings": ["Nothing tests how far the two crystals would react in time, or whether this interface could be grown. Other faces, endings or oxygen contents can give very different values."], "caution": "Some of these results are doubtful; see the notes after them.", "substrate": {"formula": "Sr2Nb2O7", "space_group": "Cmc2_1", "lattice_lengths_A": [3.961, 26.652, 5.713], "face": "(010)", "cells_in_the_ending": 1, "outer_planes_before_relaxing": "SrO, O at 0.4 Å, Nb at 1.4 Å, O at 1.7 Å", "on_the_relaxed_bare_face": "each element's outermost atom lies at a depth of 0.0 Å for O, 0.7 Å for Sr and 1.3 Å for Nb", "hse06_gap_eV": 4.05, "r2scan_rvv10_gap_without_spin_orbit_coupling_eV": 3.18, "spin_orbit_coupling_included": true, "bare_ionisation_energy_eV": 7.7, "bare_electron_affinity_eV": 3.65}, "film": {"formula": "SnO", "space_group": "P4/nmm", "lattice_lengths_A": [3.797, 3.797, 4.771], "face": "(001)", "cells_in_the_ending": 1, "outer_planes_before_relaxing": "Sn, O₂ at 1.2 Å, Sn at 2.3 Å", "on_the_relaxed_bare_face": "each element's outermost atom lies at a depth of 0.0 Å for Sn and 1.1 Å for O", "note": "The lattice lengths are the unstrained crystal's, and the bare levels the strained film's.", "hse06_gap_eV": 0.24, "r2scan_rvv10_gap_without_spin_orbit_coupling_eV": -0.01, "spin_orbit_coupling_included": true, "bare_ionisation_energy_eV": 4.3, "bare_electron_affinity_eV": 4.06}, "fit": "3 cells of SnO(001) on 2 of Sr₂Nb₂O₇(010), with [100] along [100], in 45.3 Å² and 148 atoms; the film is strained by +4.3% and +0.3% in the plane and −0.5% along its normal", "values": {"valence_offset_eV": 3.38, "conduction_offset_eV": -0.43, "work_of_separation_J_per_m2": 0.36, "shortest_distance_across_A": 3.46, "interface_dipole_eV": -0.02, "alignment": "straddling (type I), with the lower conduction edge in SnO and the higher valence edge in SnO"}, "standard_errors": {}, "definitions": {"valence_offset_eV": "The film's valence edge less the substrate's.", "conduction_offset_eV": "The film's conduction edge less the substrate's.", "work_of_separation_J_per_m2": "The energy to part the interface into two relaxed slabs, with the film still strained.", "shortest_distance_across_A": "The shortest distance between an atom of the substrate and one of the film.", "interface_dipole_eV": "How far joining raises the film's levels against the substrate's, from where a common vacuum level puts them."}, "search": ["the learned potential PET-MAD, with D3's dispersion, relaxed 32 placings, and has a work of separation of 0.33 J/m² for this one", "Sr₂Nb₂O₇ ends, before relaxing and in one cell of its face, in SrO, O at 0.4 Å, Nb at 1.4 Å, O at 1.7 Å", "SnO ends, before relaxing and in one cell of its face, in Sn, O₂ at 1.2 Å, Sn at 2.3 Å"], "other_endings": [], "bonding": "shortest distance across 3.46 Å (Sn–O, the film's atom first); contacts within 1.17 times their covalent radii and 0.7 Å of both atoms' shortest: Sn–Sr 4.4 per nm² at 3.46–3.70 Å", "structure": {"cell_A": [[3.961, 0.0, 0.0], [0.0, 11.426, 0.0], [0.0, 0.0, 64.0]], "symbols": "O Sr O Nb O O O Nb Sr O O O O Sr Nb O O O Nb O Sr O O Sr O Nb O O O Nb Sr O O O O Sr Nb O O O Nb O Sr O O Sr O Nb O O O Nb Sr O O O O Sr Nb O O O Nb O Sr O O Sr O Nb O O O Nb Sr O O O O Sr Nb O O O Nb O Sr O Sn O O Sn Sn O O Sn Sn O O Sn Sn O O Sn Sn O O Sn Sn O O Sn Sn O O Sn Sn O O Sn Sn O O Sn Sn O O Sn Sn O O Sn Sn O O Sn Sn O O Sn Sn O O Sn Sn O O Sn", "substrate_atoms": 88, "positions_from_the_learned_potential_A": [[0.0, 1.04, 7.52], [1.98, 2.41, 8.21], [0.0, 3.89, 7.9], [0.0, 5.46, 8.79], [1.98, 11.38, 9.17], [0.0, 1.75, 10.2], [0.0, 4.61, 10.74], [0.01, 2.88, 11.66], [1.99, 0.02, 11.81], [1.98, 2.99, 11.89], [0.0, 1.42, 13.0], [0.0, 4.28, 13.41], [1.98, 0.14, 14.51], [1.98, 2.87, 14.58], [0.0, 0.01, 14.76], [0.0, 1.74, 15.68], [0.0, 4.56, 16.18], [1.98, 2.88, 17.23], [0.0, 2.69, 17.53], [0.0, 1.18, 18.55], [1.98, 5.35, 18.7], [3.96, 3.9, 18.95], [1.98, 1.04, 20.79], [0.0, 2.5, 21.03], [1.98, 4.04, 21.19], [1.98, 5.55, 22.2], [0.0, 0.03, 22.5], [1.98, 1.7, 23.56], [1.98, 4.6, 24.06], [1.98, 2.86, 24.98], [3.96, 0.02, 25.15], [0.0, 3.0, 25.23], [1.98, 1.42, 26.32], [1.98, 4.28, 26.74], [0.0, 0.14, 27.85], [0.0, 2.89, 27.93], [1.99, 0.03, 28.06], [1.98, 1.75, 29.0], [1.98, 4.6, 29.53], [0.0, 2.81, 30.57], [1.98, 2.61, 30.94], [1.98, 1.06, 31.85], [3.96, 5.28, 31.55], [1.98, 3.92, 32.22], [0.0, 6.76, 7.52], [1.98, 8.12, 8.21], [0.0, 9.6, 7.9], [0.0, 11.17, 8.79], [1.98, 5.67, 9.17], [0.0, 7.46, 10.2], [0.0, 10.32, 10.74], [0.01, 8.59, 11.66], [1.99, 5.73, 11.81], [1.98, 8.71, 11.89], [0.0, 7.14, 13.0], [0.0, 9.99, 13.41], [1.98, 5.86, 14.51], [1.98, 8.59, 14.58], [0.0, 5.72, 14.76], [0.0, 7.45, 15.68], [0.0, 10.27, 16.18], [1.98, 8.6, 17.23], [0.0, 8.4, 17.53], [0.0, 6.89, 18.55], [1.98, 11.07, 18.7], [3.96, 9.61, 18.95], [1.98, 6.76, 20.79], [0.0, 8.21, 21.03], [1.98, 9.75, 21.19], [1.98, 11.26, 22.2], [0.0, 5.74, 22.5], [1.98, 7.41, 23.56], [1.98, 10.31, 24.06], [1.98, 8.58, 24.98], [3.96, 5.73, 25.15], [0.0, 8.71, 25.23], [1.98, 7.14, 26.32], [1.98, 9.99, 26.74], [0.0, 5.85, 27.85], [0.0, 8.59, 27.91], [1.99, 5.73, 28.07], [1.98, 7.47, 28.97], [1.98, 10.33, 29.53], [3.96, 8.53, 30.54], [1.98, 8.32, 30.92], [1.98, 6.76, 31.81], [3.96, 10.99, 31.48], [1.98, 9.61, 32.2], [1.96, 5.0, 56.48], [1.96, 6.9, 55.31], [3.94, 5.0, 55.39], [3.94, 6.9, 54.22], [1.97, 5.0, 51.58], [1.97, 6.9, 50.43], [3.95, 5.0, 50.49], [3.95, 6.9, 49.33], [1.97, 5.0, 46.84], [1.97, 6.9, 45.68], [3.95, 5.0, 45.74], [3.95, 6.9, 44.59], [1.97, 5.0, 42.09], [1.97, 6.9, 40.94], [3.95, 5.0, 41.0], [3.95, 6.9, 39.84], [1.96, 5.0, 37.17], [1.96, 6.91, 35.98], [3.94, 5.01, 36.09], [3.94, 6.89, 34.91], [1.96, 1.19, 56.48], [1.96, 3.1, 55.31], [3.94, 1.19, 55.39], [3.94, 3.09, 54.22], [1.97, 1.19, 51.58], [1.97, 3.09, 50.43], [3.95, 1.19, 50.49], [3.95, 3.09, 49.33], [1.97, 1.19, 46.84], [1.97, 3.09, 45.68], [3.95, 1.19, 45.74], [3.95, 3.09, 44.59], [1.97, 1.19, 42.09], [1.97, 3.09, 40.94], [3.95, 1.19, 41.0], [3.95, 3.09, 39.84], [1.96, 1.21, 37.2], [1.96, 3.09, 36.04], [3.94, 1.19, 36.13], [3.95, 3.08, 34.92], [1.96, 8.81, 56.48], [1.96, 10.71, 55.31], [3.94, 8.81, 55.39], [3.94, 10.71, 54.22], [1.97, 8.81, 51.58], [1.97, 10.71, 50.43], [3.95, 8.81, 50.49], [3.95, 10.71, 49.33], [1.97, 8.81, 46.84], [1.97, 10.71, 45.68], [3.95, 8.81, 45.74], [3.95, 10.71, 44.59], [1.97, 8.81, 42.09], [1.97, 10.71, 40.94], [3.95, 8.81, 41.0], [3.95, 10.71, 39.84], [1.96, 8.8, 37.15], [1.96, 10.72, 36.03], [3.94, 8.81, 36.05], [3.94, 10.74, 34.96]], "relaxed_positions_A": [[0.0, 1.04, 7.52], [1.98, 2.41, 8.21], [0.0, 3.89, 7.9], [0.0, 5.46, 8.79], [1.98, 11.38, 9.17], [0.0, 1.75, 10.2], [0.0, 4.61, 10.74], [0.01, 2.88, 11.66], [1.99, 0.02, 11.81], [1.98, 2.99, 11.89], [0.0, 1.42, 13.0], [0.0, 4.28, 13.41], [1.98, 0.14, 14.51], [1.98, 2.87, 14.58], [0.0, 0.01, 14.76], [0.0, 1.74, 15.68], [0.0, 4.56, 16.18], [1.98, 2.88, 17.23], [0.0, 2.69, 17.53], [0.0, 1.18, 18.55], [1.98, 5.35, 18.7], [3.96, 3.9, 18.95], [1.98, 1.04, 20.79], [0.0, 2.5, 21.03], [1.98, 4.04, 21.19], [1.98, 5.55, 22.2], [0.0, 0.03, 22.5], [1.98, 1.7, 23.56], [1.98, 4.6, 24.06], [1.98, 2.86, 24.98], [3.96, 0.02, 25.15], [0.0, 3.0, 25.23], [1.98, 1.42, 26.32], [1.98, 4.28, 26.74], [-0.0, 0.15, 27.84], [-0.0, 2.89, 27.94], [1.98, 0.03, 28.07], [1.98, 1.74, 29.01], [1.98, 4.6, 29.52], [-0.0, 2.85, 30.56], [1.98, 2.66, 30.95], [1.98, 1.1, 31.86], [3.96, 5.33, 31.54], [1.98, 3.96, 32.22], [0.0, 6.76, 7.52], [1.98, 8.12, 8.21], [0.0, 9.6, 7.9], [0.0, 11.17, 8.79], [1.98, 5.67, 9.17], [0.0, 7.46, 10.2], [0.0, 10.32, 10.74], [0.01, 8.59, 11.66], [1.99, 5.73, 11.81], [1.98, 8.71, 11.89], [0.0, 7.14, 13.0], [0.0, 9.99, 13.41], [1.98, 5.86, 14.51], [1.98, 8.59, 14.58], [0.0, 5.72, 14.76], [0.0, 7.45, 15.68], [0.0, 10.27, 16.18], [1.98, 8.6, 17.23], [0.0, 8.4, 17.53], [0.0, 6.89, 18.55], [1.98, 11.07, 18.7], [3.96, 9.61, 18.95], [1.98, 6.76, 20.79], [0.0, 8.21, 21.03], [1.98, 9.75, 21.19], [1.98, 11.26, 22.2], [0.0, 5.74, 22.5], [1.98, 7.41, 23.56], [1.98, 10.31, 24.06], [1.98, 8.58, 24.98], [3.96, 5.73, 25.15], [0.0, 8.71, 25.23], [1.98, 7.14, 26.32], [1.98, 9.99, 26.74], [-0.0, 5.85, 27.84], [-0.0, 8.6, 27.92], [1.98, 5.74, 28.07], [1.98, 7.46, 28.98], [1.98, 10.32, 29.52], [3.96, 8.57, 30.54], [1.98, 8.37, 30.92], [1.98, 6.8, 31.8], [3.96, 11.04, 31.52], [1.98, 9.64, 32.22], [1.97, 4.99, 56.25], [1.97, 6.89, 55.09], [3.95, 4.98, 55.16], [3.95, 6.89, 54.0], [1.97, 4.98, 51.35], [1.97, 6.88, 50.2], [3.95, 4.98, 50.26], [3.95, 6.89, 49.1], [1.97, 4.98, 46.61], [1.97, 6.88, 45.46], [3.95, 4.98, 45.52], [3.95, 6.89, 44.36], [1.97, 4.98, 41.86], [1.97, 6.88, 40.71], [3.95, 4.98, 40.77], [3.95, 6.89, 39.61], [1.97, 4.98, 37.15], [1.97, 6.89, 35.97], [3.95, 4.99, 36.07], [3.95, 6.88, 34.9], [1.97, 1.18, 56.25], [1.97, 3.08, 55.09], [3.95, 1.17, 55.16], [3.95, 3.08, 54.0], [1.97, 1.17, 51.35], [1.97, 3.08, 50.2], [3.95, 1.17, 50.26], [3.95, 3.08, 49.1], [1.97, 1.17, 46.61], [1.97, 3.08, 45.46], [3.95, 1.17, 45.52], [3.95, 3.08, 44.36], [1.97, 1.17, 41.86], [1.97, 3.08, 40.71], [3.95, 1.17, 40.77], [3.95, 3.08, 39.61], [1.97, 1.19, 37.2], [1.97, 3.07, 36.03], [3.95, 1.16, 36.13], [3.95, 3.05, 34.91], [1.97, 8.79, 56.25], [1.97, 10.7, 55.09], [3.95, 8.79, 55.16], [3.95, 10.7, 54.0], [1.97, 8.79, 51.35], [1.97, 10.69, 50.2], [3.95, 8.79, 50.26], [3.95, 10.7, 49.1], [1.97, 8.79, 46.61], [1.97, 10.69, 45.46], [3.95, 8.79, 45.52], [3.95, 10.7, 44.36], [1.97, 8.79, 41.86], [1.97, 10.69, 40.71], [3.95, 8.79, 40.77], [3.95, 10.7, 39.61], [1.97, 8.78, 37.14], [1.97, 10.7, 36.03], [3.95, 8.79, 36.03], [3.95, 10.72, 34.96]], "largest_force_eV_per_A": 0.073}, "notes_on_the_results": {"warnings": ["r²SCAN all but closes SnO's gap, so its edges are less sure."]}, "run_times": ["structure search with the learned potential PET-MAD and D3 (148 atoms): 430 s on 16 vCPUs (AMD EPYC).", "r²SCAN+rVV10 potentials and edges of a bulk crystal in our DFT code, 2 runs (4 to 22 atoms): 7 to 8 s each on 16 vCPUs (AMD EPYC, Intel Xeon).", "HSE06 band edges of a bulk crystal in our DFT code (22 atoms): 18 s on 60 vCPUs (AMD EPYC).", "HSE06 band edges of a bulk crystal in our DFT code (4 atoms): 8 s on 16 vCPUs (AMD EPYC).", "r²SCAN+rVV10 relaxation of a slab in our DFT code, 3 runs (60 to 148 atoms): 51 to 744 s each on 16 vCPUs (AMD EPYC, Intel Xeon).", "r²SCAN+rVV10 single point of a slab in our DFT code, 3 runs (60 to 148 atoms): 43 to 210 s each on 16 vCPUs (AMD EPYC, Intel Xeon)."]}